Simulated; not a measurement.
{"series": "Adsorption of the compounds MMe3 on bare monoclinic HfO₂(-111)", "what_changes": "the central atom M", "about": "These values are gathered from the members' own records, and the series may have further members that aren't given here. A pair of members is compared in the methods that have both. The methods disagree on it if two put it in opposite orders, each by more than any stated margin, and it's otherwise too close to tell if one is within that margin. Signs are counted likewise. A percentage is null where the mean size is within the margin. Agreement between methods doesn't show that they're right.", "quantities": [{"quantity": "adsorption energy, in eV", "methods_and_checks": ["Plane-wave PAW DFT, with one adsorbate in a periodic slab's cell. A learned potential proposed the poses, r²SCAN+rVV10 relaxed the best, and the other functionals took its lowest structure, which they relaxed again on metals and left as it was elsewhere, so another form may be lower in them. Each value is for the lowest structure found in which the adsorbate stays whole, counted from the clean slab and the free adsorbate, and is negative for binding. A member that reacted in every start, or in effect in its lowest structure, is missing. Reactions weren't searched for and no barrier was calculated, so a member with no remark on a lower product may be only metastable too. Members can also differ in their cell, as each one's coverage shows, and unlike surfaces in their slab's thickness and in how fully they're ended."], "members": [{"member": "BMe3", "note": "0.8 per nm²; B bonded to the surface's O at 1.59 Å; its class is unchecked against measurements", "r²SCAN+rVV10": -1.38, "rev-vdW-DF2": -1.06, "RPBE-D3": -0.87, "HSE06-D3": -1.5, "ωB97M-V": -1.42}, {"member": "AlMe3", "note": "0.8 per nm²; Al bonded to the surface's O at 1.79 Å; counted from the monomer, though its vapour can be largely dimers; its class is unchecked against measurements", "r²SCAN+rVV10": -2.38, "rev-vdW-DF2": -1.98, "RPBE-D3": -1.87, "HSE06-D3": -2.49, "ωB97M-V": -2.42}, {"member": "GaMe3", "note": "0.8 per nm²; Ga bonded to the surface's O at 1.94 Å; its class is unchecked against measurements", "r²SCAN+rVV10": -1.6, "rev-vdW-DF2": -1.21, "RPBE-D3": -1.09, "HSE06-D3": -1.68, "ωB97M-V": -1.62}, {"member": "InMe3", "note": "0.8 per nm²; In bonded to the surface's O at 2.16 Å; its class is unchecked against measurements", "r²SCAN+rVV10": -1.58, "rev-vdW-DF2": -1.16, "RPBE-D3": -1.03, "HSE06-D3": -1.65, "ωB97M-V": -1.61}], "agreement": {"margin": 0.05, "all methods": {"on_each_member's_sign": {"agree": 4, "disagree": 0}, "on_each_pair's_order": {"agree": 5, "disagree": 0, "too_close_to_tell": 1}}, "rev-vdW-DF2 against r²SCAN+rVV10": {"on_each_member's_sign": {"agree": 4, "disagree": 0}, "on_each_pair's_order": {"agree": 5, "disagree": 0, "too_close_to_tell": 1}, "mean_difference": 0.383, "mean_absolute_difference_as_percent_of_the_mean_size": 22.0, "mean_absolute_difference_in_changes_between_members_as_percent_of_their_mean_size": 10.3}, "RPBE-D3 against r²SCAN+rVV10": {"on_each_member's_sign": {"agree": 4, "disagree": 0}, "on_each_pair's_order": {"agree": 5, "disagree": 0, "too_close_to_tell": 1}, "mean_difference": 0.52, "mean_absolute_difference_as_percent_of_the_mean_size": 30.0, "mean_absolute_difference_in_changes_between_members_as_percent_of_their_mean_size": 4.0}, "HSE06-D3 against r²SCAN+rVV10": {"on_each_member's_sign": {"agree": 4, "disagree": 0}, "on_each_pair's_order": {"agree": 5, "disagree": 0, "too_close_to_tell": 1}, "mean_difference": -0.095, "mean_absolute_difference_as_percent_of_the_mean_size": 5.5, "mean_absolute_difference_in_changes_between_members_as_percent_of_their_mean_size": 6.0}, "ωB97M-V against r²SCAN+rVV10": {"on_each_member's_sign": {"agree": 4, "disagree": 0}, "on_each_pair's_order": {"agree": 5, "disagree": 0, "too_close_to_tell": 1}, "mean_difference": -0.0325, "mean_absolute_difference_as_percent_of_the_mean_size": 1.9, "mean_absolute_difference_in_changes_between_members_as_percent_of_their_mean_size": 2.3}}}]}